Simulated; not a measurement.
{"material": "LaCu2Si2", "structure_type": "space group I4/mmm", "space_group": "I4/mmm (139)", "method": "Plane-wave PAW DFT, on a perfect, fully ordered crystal. r²SCAN, PBEsol and RPBE each relaxed it at 0 K within its space group, and searched its primitive cell for a lower electronic or magnetic state. Each keeps its own lattice. The main method is r²SCAN, whose lattice and moments any further method takes, with no such search. Spin–orbit coupling is left out unless it's named. The values are thermal means at 295 K over the interpolated bands' Fermi surface, of both spins. ρλ is the resistivity times the mean free path if every state has the same path, and at equal specularity and reflection a lower one usually means that walls and grain boundaries cost less. Its mean is that of the mean conductivity. The ballistic conductance is per area of the named plane. Sheets are counted in the double-zone scheme where the space group sticks bands together. These values have no lab check of their own.", "conventional_cell_by_method": {"r²SCAN": {"a_A": 4.1509, "c_A": 9.8859}, "PBEsol": {"a_A": 4.1073, "c_A": 9.8252}, "RPBE": {"a_A": 4.1924, "c_A": 10.0475}}, "primitive_cell_in_r²SCAN": {"vectors_A": [[-2.0754, 2.0754, 4.943], [2.0754, -2.0754, 4.943], [2.0754, 2.0754, -4.943]], "fractional_sites": [["La", 0.0, 0.0, 0.0], ["Cu", 0.75, 0.25, 0.5], ["Cu", 0.25, 0.75, 0.5], ["Si", 0.3765, 0.3765, 0.0], ["Si", 0.6235, 0.6235, 0.0]]}, "by_method": {"r²SCAN": {"rho_lambda_1e-16_ohm_m2": {"along a": 16.3, "along c": 13.5, "mean": 15.2}, "ballistic_conductance_1e15_S_m2": {"(001)": 0.506, "(100)": 0.481, "(110)": 0.454, "(101)": 0.489, "(111)": 0.465, "mean over all planes": 0.492}, "area_of_both_spins_per_A2": 20.1, "mean_speed_1e5_m_s": 7.83, "states_per_eV_and_atom": 0.285}, "PBEsol": {"rho_lambda_1e-16_ohm_m2": {"along a": 16.0, "along c": 13.6, "mean": 15.1}, "ballistic_conductance_1e15_S_m2": {"(001)": 0.508, "(100)": 0.491, "(110)": 0.465, "(101)": 0.493, "(111)": 0.471, "mean over all planes": 0.496}, "area_of_both_spins_per_A2": 20.2, "mean_speed_1e5_m_s": 7.56, "states_per_eV_and_atom": 0.292}, "RPBE": {"rho_lambda_1e-16_ohm_m2": {"along a": 17.0, "along c": 14.9, "mean": 16.2}, "ballistic_conductance_1e15_S_m2": {"(001)": 0.465, "(100)": 0.461, "(110)": 0.438, "(101)": 0.462, "(111)": 0.442, "mean over all planes": 0.463}, "area_of_both_spins_per_A2": 18.9, "mean_speed_1e5_m_s": 7.4, "states_per_eV_and_atom": 0.29}, "r²SCAN with spin–orbit coupling": {"rho_lambda_1e-16_ohm_m2": {"along a": 16.3, "along c": 13.4, "mean": 15.2}, "ballistic_conductance_1e15_S_m2": {"(001)": 0.508, "(100)": 0.481, "(110)": 0.454, "(101)": 0.49, "(111)": 0.465, "mean over all planes": 0.493}, "area_of_both_spins_per_A2": 20.1, "mean_speed_1e5_m_s": 7.83, "states_per_eV_and_atom": 0.285}, "LAK": {"rho_lambda_1e-16_ohm_m2": {"along a": 16.5, "along c": 13.9, "mean": 15.5}, "ballistic_conductance_1e15_S_m2": {"(001)": 0.494, "(100)": 0.477, "(110)": 0.449, "(101)": 0.482, "(111)": 0.458, "mean over all planes": 0.484}, "area_of_both_spins_per_A2": 19.7, "mean_speed_1e5_m_s": 7.87, "states_per_eV_and_atom": 0.281}, "TASK": {"rho_lambda_1e-16_ohm_m2": {"along a": 16.5, "along c": 13.6, "mean": 15.4}, "ballistic_conductance_1e15_S_m2": {"(001)": 0.499, "(100)": 0.476, "(110)": 0.447, "(101)": 0.484, "(111)": 0.459, "mean over all planes": 0.487}, "area_of_both_spins_per_A2": 19.8, "mean_speed_1e5_m_s": 8.24, "states_per_eV_and_atom": 0.267}, "HSE06": {"rho_lambda_1e-16_ohm_m2": {"along a": 16.3, "along c": 13.5, "mean": 15.2}, "ballistic_conductance_1e15_S_m2": {"(001)": 0.504, "(100)": 0.482, "(110)": 0.454, "(101)": 0.489, "(111)": 0.465, "mean over all planes": 0.492}, "area_of_both_spins_per_A2": 20.1, "mean_speed_1e5_m_s": 9.26, "states_per_eV_and_atom": 0.242}}, "mean_rho_lambda": {"range_across_methods_as_percent_of_their_mean": 7.0, "over_copper's_in_the_same_functional": {"r²SCAN": 2.32, "PBEsol": 2.32, "RPBE": 2.34, "r²SCAN with spin–orbit coupling": 2.31, "LAK": 2.35, "TASK": 2.34, "HSE06": 2.32}}, "sheets_in_r²SCAN_at_0_K_with_at_least_1_percent_of_the_area": [{"copies": 1, "form": "open", "percent_of_the_area": 57.0, "mean_speed_1e5_m_s": 8.3}, {"copies": 1, "form": "open", "percent_of_the_area": 41.0, "mean_speed_1e5_m_s": 7.36}, {"copies": 1, "form": "closed, around holes", "percent_of_the_area": 2.8, "mean_speed_1e5_m_s": 3.98}], "percent_of_the_projected_states_within_0.1_eV_of_the_Fermi_level_in_r²SCAN": {"La s": 3, "La d": 27, "La f": 5, "Cu s": 1, "Cu p": 5, "Cu d": 15, "Si s": 3, "Si p": 39, "Si d": 1}, "run_times": ["r²SCAN relaxation of the crystal, with a search for lower electronic states, in the DFT code (5 atoms): 200 s on 32 vCPUs (AMD EPYC).", "PBEsol relaxation of the crystal, with a search for lower electronic states, in the DFT code (5 atoms): 342 s on 32 vCPUs (AMD EPYC 9755).", "RPBE relaxation of the crystal, with a search for lower electronic states, in the DFT code (5 atoms): 275 s on 32 vCPUs (AMD EPYC 9755).", "r²SCAN Fermi surface, in the DFT code (5 atoms): 42 s on 16 vCPUs (Intel Xeon).", "PBEsol Fermi surface, in the DFT code (5 atoms): 25 s on 16 vCPUs (Intel Xeon).", "RPBE Fermi surface, in the DFT code (5 atoms): 29 s on 16 vCPUs (AMD EPYC 9755).", "r²SCAN with spin–orbit coupling Fermi surface, in the DFT code (5 atoms): 49 s on 16 vCPUs (AMD EPYC).", "LAK Fermi surface, in the DFT code (5 atoms): 26 s on 16 vCPUs (Intel Xeon 6975P-C).", "TASK Fermi surface, in the DFT code (5 atoms): 20 s on 16 vCPUs (AMD EPYC).", "HSE06 Fermi surface, in the DFT code (5 atoms): 56 s on 16 vCPUs (Intel Xeon)."]}